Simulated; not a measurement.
{"formula": "Sc2Ti", "space_group": "C2/m", "property": "Bader charges", "method": {"name": "r²SCAN, with Bader's analysis of the density", "program": "our DFT code", "known_error": "In our tests on over 100 crystals, our DFT code's and VASP's mean charges of an element differed by 0.01 e in the median, and by about 0.3 e at most, in perchlorates, where our DFT code's match a calculation with all the electrons."}, "notes": ["Sites are numbered by element in the order of the structure's list, and are given only where an element's atoms differ by 0.05 e or more.", "A Bader charge is not an oxidation state: in a salt it's usually smaller, and in an alloy it also counts how the atoms share the space.", "Our own script averages the atoms' charges, and gives any maximum of the density on a bond between two like atoms of a non-metal or metalloid to those atoms.", "Electrons between the atoms, as in an electride, count as an atom's unless the density has a maximum there.", "The remaining notes are on the crystal's structure and ground state.", "r²SCAN can give a metal moments that are too large, or that the real one lacks, and can choose the wrong order."], "caution": "The crystal's structure or ground state is in some doubt; see the notes after the results.", "structure": {"cell": {"a": 11.616, "b": 3.199, "c": 7.435, "beta": 103.93}, "sites": [["Sc", "4i", 0.1332, 0, 0.0278], ["Sc", "4i", 0.1837, 0, 0.6361], ["Ti", "4i", 0.4707, 0, 0.6884]], "relaxed_in": "r²SCAN", "starting_structure": "a guess, made by putting other elements into another crystal's structure, and relaxing or resizing it with learned potentials"}, "values": {"mean_charges_e": {"Sc": 0.82, "Ti": -1.65}, "charges_of_unlike_sites_e": {"Sc1": 0.78, "Sc2": 0.87}, "mean_basin_volumes_Å3": {"Sc": 17.0, "Ti": 33.1}}, "ground_state": {"method": "r²SCAN", "program": "our DFT code", "energy_above_hull_meV_per_atom": 64, "magnetic_order": "antiferromagnetic"}, "notes_on_the_results": {"notes": ["The remaining notes are on the crystal's structure and ground state.", "In its magnetic order, a distortion strains the crystal by up to 0.5% and shifts atoms by up to 0.02 Å, which is averaged out in the structure that is given."]}, "run_times": {"this_property": ["Our DFT code, r²SCAN single point with Bader charges (12 atoms, 384 k-points, spin-polarised): 4.2 min on 16 vCPUs (AMD EPYC)."]}}